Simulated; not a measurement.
{"formula": "Ba4SnP", "space_group": "P4/mmm", "property": "a calculation that gave no result", "of": {"calculation": "magnetocrystalline anisotropy", "settings": {"functional": "r2SCAN", "self-consistent": false}}, "method": {"name": "magnetocrystalline anisotropy, for the crystal as relaxed in r²SCAN", "program": "dft"}, "caution": "The crystal's structure or ground state is in some doubt; see the notes after the results.", "structure": {"cell": {"a": 5.671, "c": 8.057}, "sites": [["Ba", "4i", 0, 0.5, 0.2682], ["Sn", "1a", 0, 0, 0], ["P", "1d", 0.5, 0.5, 0.5]], "relaxed_in": "r²SCAN", "starting_structure": "a guess, made by putting other elements into a known structure and scaling its cell"}, "ground_state": {"method": "r²SCAN", "program": "dft", "energy_above_hull_meV_per_atom": 32, "magnetic_order": "ferromagnetic", "kind_of_order_is_decided_in_this_method": false}, "notes_on_the_results": {"notes": ["The anisotropy is not settled, since the spins' response to spin–orbit coupling could not be solved.", "The remaining notes are on the crystal's structure and ground state.", "The magnetic order is undecided, since a rougher run with opposed spins, which are slight within the atomic spheres, ended near or below parallel spins and wasn't followed up. DFT often gives a metal weak moments that the real one lacks, so this one's may not be real."]}, "run_times": {"this_calculation": ["r²SCAN single point with force-theorem magnetic anisotropy, stopped by an error (6 atoms, 245 k-points, spin-polarised): 26 s on 16 vCPUs (AMD EPYC)."]}}